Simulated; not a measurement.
{"formula": "Ba2HfTe2S2", "space_group": "I4/mmm", "property": "Seebeck coefficient against doping and temperature", "of": {"carriers": "electrons"}, "method": {"name": "Boltzmann equation at a constant relaxation time, on HSE06's bands with spin–orbit coupling, as our own script fitted them to its levels and r²SCAN's", "program": "The DFT code and BoltzTraP2 26.3.1", "known_error": "In our tests on 16 doped crystals with gaps under 1 eV in r²SCAN, it missed 66 measured coefficients by 20 μV/K in the median, and nine in ten by under 70. Our checks add no k-points between the lines that a note describes, so a value can occasionally be off by several times what they show, above all where many bands cross near an edge, as in a supercell."}, "notes": ["Each mass is that of one parabolic band with as many electrons and the same conductivity or Seebeck coefficient. Those are of the electrons alone, and count the undoped crystal's own among them.", "While one sign of carrier conducts, the coefficient depends on how the relaxation time changes with energy, and not on its length. The second set of values has scattering in proportion to the density of states, which in doped crystals missed measurements by more, nearly always falling short, and sometimes had the wrong sign.", "The highest power factor is sought among the dopings of 10¹⁷ to 10²¹ per cm³ that give the coefficient the carriers' own sign, and leave the Fermi level within 0.5 eV of the gap.", "Doping only moves the Fermi level in the static crystal's bands, which is crude at 10²¹ per cm³. Phonon drag and polarons are left out, and whether the crystal can be so doped or so heated isn't calculated.", "The remaining notes are on the crystal's structure and ground state.", "The ground state's two gaps alone don't show whether spin–orbit coupling has inverted the bands.", "With spin–orbit coupling a gap in r²SCAN+rVV10 is usually too narrow, unless the bands are inverted, so it needn't be nearer the real one than the gap without."], "caution": "Some of these results are doubtful; see the notes after them.", "structure": {"cell": {"a": 4.995, "c": 17.385}, "sites": [["Ba", "4e", 0, 0, 0.3689], ["Hf", "2a", 0, 0, 0], ["Te", "4e", 0, 0, 0.1674], ["S", "4c", 0, 0.5, 0]], "relaxed_in": "r²SCAN+rVV10", "starting_structure": "a guess, made by putting other elements into another crystal's structure, and relaxing or resizing it with learned potentials"}, "values": {"net_doping_per_cm3": [1e+18, 1e+19, 1e+20, 1e+21], "seebeck_coefficient_microvolt_per_K": {"300 K": [-444, -246, -65, null], "600 K": [-485, -306, -114, null], "900 K": [-219, -325, -147, null]}, "seebeck_coefficient_with_scattering_by_density_of_states_microvolt_per_K": {"300 K": [-438, -240, -61, null], "600 K": [-472, -299, -106, null], "900 K": [-242, -317, -136, null]}, "seebeck_coefficient_by_axis_microvolt_per_K": {"a": {"300 K": [-444, -246, -65, null], "600 K": [-494, -306, -114, null], "900 K": [-319, -332, -147, null]}, "c": {"300 K": [null, null, null, null], "600 K": [null, null, null, null], "900 K": [545, null, null, null]}}, "conductivity_over_relaxation_time_1e18_per_ohm_m_s": {"300 K": [0.095, 0.95, 9.0, null], "600 K": [0.095, 0.91, 8.7, null], "900 K": [0.26, 0.91, 8.5, null]}, "conductivity_over_relaxation_time_by_axis_1e18_per_ohm_m_s": {"a": {"300 K": [0.14, 1.4, 14, null], "600 K": [0.14, 1.4, 13, null], "900 K": [0.34, 1.4, 13, null]}, "c": {"300 K": [null, null, null, null], "600 K": [null, null, null, null], "900 K": [0.091, null, null, null]}}, "undoped_seebeck_coefficient_microvolt_per_K": {"300 K": -166, "600 K": -130, "900 K": -115}, "undoped_seebeck_coefficient_with_scattering_by_density_of_states_microvolt_per_K": {"300 K": 347, "600 K": -45, "900 K": -154}, "undoped_seebeck_coefficient_by_axis_microvolt_per_K": {"a": {"300 K": -556, "600 K": -329, "900 K": -251}, "c": {"300 K": 1085, "600 K": 655, "900 K": 520}}, "undoped_conductivity_over_relaxation_time_1e18_per_ohm_m_s": {"300 K": 3.8e-05, "600 K": 0.022, "900 K": 0.23}, "undoped_conductivity_over_relaxation_time_by_axis_1e18_per_ohm_m_s": {"a": {"300 K": 4.4e-05, "600 K": 0.026, "900 K": 0.29}, "c": {"300 K": 2.7e-05, "600 K": 0.013, "900 K": 0.12}}, "undoped_carriers_of_each_sign_per_cm3": {"300 K": 220000000000000.0, "600 K": 1.4e+17, "900 K": 1.7e+18}, "fermi_level_above_the_conduction_band_bottom_eV": {"300 K": [-0.08, -0.01, 0.11, null], "600 K": [-0.19, -0.07, 0.1, null], "900 K": [-0.27, -0.14, 0.08, null]}, "conductivity_mass_in_electron_masses": {"300 K": [0.3, 0.3, 0.31, null], "600 K": [0.31, 0.31, 0.32, null], "900 K": [0.32, 0.32, 0.33, null]}, "seebeck_mass_in_electron_masses": {"300 K": [0.68, 0.66, 0.48, null], "600 K": [0.54, 0.54, 0.45, null], "900 K": [0.48, 0.47, 0.42, null]}, "highest_power_factor_over_relaxation_time_1e10_W_per_m_K2_s": {"300 K": 6.7, "600 K": 13, "900 K": 19}, "doping_at_that_power_factor_per_cm3": {"300 K": 3e+19, "600 K": 5e+19, "900 K": 7e+19}, "seebeck_coefficient_at_that_power_factor_microvolt_per_K": {"300 K": -168, "600 K": -169, "900 K": -172}, "gap_of_these_bands_eV": 0.56}, "ground_state": {"method": "r²SCAN+rVV10", "program": "dft", "energy_above_hull_meV_per_atom": 0, "magnetic_order": "none"}, "notes_on_the_results": {"notes": ["The bands are r²SCAN's, corrected by a fit to HSE06's own levels at 38 k-points. Near the edges the fit misses a point that is left out of it by about 1 meV, on average.", "The bands have a gap of 0.56 eV, against a gap of 0.25 eV in r²SCAN with spin–orbit coupling. HSE06 was made self-consistent on a thin k-mesh, which can widen a narrow gap by about 0.05 eV.", "Within 0.3 eV of their bottom, the conduction bands have minima at Γ (one valley).", "The sums count the calculated bands' states within 1.2 eV of the band edges, with BoltzTraP2's limit on the Fermi function's argument (fd._FD_XMAX) set to 60. For the second set, our script finds the mean squared velocity at each energy in bins of 0.005 meV, on up to eight randomly shifted k-meshes.", "BoltzTraP2 interpolated the bands from 199 k-points that symmetry leaves distinct, and misses further points near the edges by about 1 meV. The crystal's lattice planes lie up to 8.7 Å apart, so each k-point near a band edge was put on a line of 12 across the zone, at right angles to those planes. As a check, the sums were repeated with lines of half as many, and with a Fourier series that is smoother from one line to the next, each time with other random shifts. That changes the given tables of Seebeck coefficients and conductivities by 4% or less, with a coefficient's size taken as at least 86 μV/K and at most 500. Any that it changes by over 5%, or doesn't give, is null, as is an axis's coefficient wherever its conductivity is. So is any mass or power factor that rests on one, or itself changes by over 10%, or whose best doping isn't settled. The values along an axis are null wherever it conducts under 2% as well as the best, since the fit's errors of a few meV can exceed the bands' own dispersion along it.", "The undoped crystal's own electrons and holes change the coefficient by 10 μV/K or more up to 10¹⁸ per cm³ at 600 K and up to 10¹⁹ at 900 K, and the second set's often at heavier doping and lower temperature too. Those values hang on the gap, and on giving electrons and holes the same relaxation time.", "The undoped values hang on the gap, and the coefficient above all on the assumption that electrons and holes have the same relaxation time. At 300 K the two sets disagree even in its sign, so the bands alone don't settle it. At 300 K they hold only for a perfect crystal, since a real one's defects can outnumber so few carriers.", "A Seebeck coefficient is also null where the Fermi level would lie over 0.5 eV beyond the gap, which wasn't calculated.", "The values without an axis are for grains of all orientations side by side. It can conduct under 5% as well along c as it does at best, so the coefficient there is of little use, and a few carriers of the other sign can set it.", "The remaining notes are on the crystal's structure and ground state.", "In r²SCAN+rVV10, a gap as narrow as this crystal's is often half the real one, or less."]}, "run_times": {"this_property": ["r²SCAN single point, 2 runs (7 atoms): 7 s (75 k-points) and 16 s (243 k-points) on 4 vCPUs (AMD EPYC).", "r²SCAN single point with band energies, 2 runs (7 atoms, 100 k-points): 10 s (bands at 3 k-points) and 16 s (bands at 60 k-points) on 4 vCPUs (AMD EPYC).", "r²SCAN+SOC single point with band energies, 3 runs (7 atoms, 100 k-points): from 12 s (bands at 30 k-points) to 20 s (bands at 52 k-points) on 16 vCPUs (Intel Xeon), summing to 52 s.", "r²SCAN+SOC single point with band energies (7 atoms, 100 k-points, bands at 6 k-points): 26 s on 4 vCPUs (Intel Xeon).", "Gaussian-process model of a hybrid's correction to the bands, 3 runs: 1 s each on 4 vCPUs (AMD EPYC), summing to 3 s.", "HSE06+SOC single point with band energies, 2 runs (7 atoms, 25 k-points, light settings): 54 s (bands at 18 k-points) and 60 s (bands at 14 k-points) on 16 vCPUs (Intel Xeon).", "r²SCAN+SOC single point with band energies (7 atoms, 100 k-points, bands at 95 k-points): 67 s on 16 vCPUs (Intel Xeon).", "BoltzTraP2, band interpolation and Boltzmann transport, 3 runs (7 atoms, 6 bands): from 8 s to 9 s (both of those: 199 irreducible k-points) on 4 vCPUs (AMD EPYC), summing to 26 s.", "BoltzTraP2, band interpolation and search for valleys (7 atoms, 6 bands, 110 irreducible k-points): 4 s on 4 vCPUs (AMD EPYC).", "Together these used 69 vCPU-minutes."]}}